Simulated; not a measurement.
{"formula": "Fr2SnTe2Se", "space_group": "C2/m", "property": "electric field gradients and quadrupole couplings", "method": {"name": "r²SCAN+rVV10", "program": "dft", "known_error": "In our tests on 74 crystals, 83 quadrupole couplings of various elements lay typically 10% from the measured ones, and within 25% four times in five, though small ones can be far off."}, "notes": ["The gradients are for atoms at rest. Vzz is the tensor's principal value of largest size. A site's number counts its element's sites in the structure's order.", "Spin–orbit coupling is left out, which can move the gradients at and beside Sn and Te. In our tests it moved some heavy elements' by next to nothing, and Bi's in Bi₂Se₃ by over half.", "We haven't compared a gradient at Fr1 and Fr2 with measurement, so the known error doesn't cover it.", "The remaining notes are on the crystal's structure and ground state.", "Nearly all the compounds of Fr from which the hull is built are copies of like elements' compounds, so a missing competing phase is likelier than usual.", "The gap in r²SCAN+rVV10 is typically 20 to 30% too narrow, by our tests.", "With spin–orbit coupling a gap in r²SCAN+rVV10 is usually too narrow, so it needn't be nearer the real one than the gap without."], "values": {"sites": {"Fr1": {"Vzz_1e21_V_per_m2": 13.2, "asymmetry": 0.35, "Vzz_axis": "at 31° to its shortest bond (to Te)"}, "Fr2": {"Vzz_1e21_V_per_m2": 13.7, "asymmetry": 0.01, "Vzz_axis": "at 54° to its shortest bond (to Te)"}, "Sn": {"Vzz_1e21_V_per_m2": -12.0, "asymmetry": 0.78}, "Te1": {"Vzz_1e21_V_per_m2": 59.3, "asymmetry": 0.11}, "Te2": {"Vzz_1e21_V_per_m2": 64.0, "asymmetry": 0.04}, "Se": {"Vzz_1e21_V_per_m2": -30.9, "asymmetry": 0.34}}}, "structure": {"cell": {"a": 15.312, "b": 7.835, "c": 11.184, "beta": 124.94}, "sites": [["Fr", "4i", 0.0903, 0, 0.351], ["Fr", "4i", 0.2813, 0, 0.1606], ["Sn", "4i", 0.3878, 0, 0.8147], ["Te", "4i", 0.1913, 0, 0.7559], ["Te", "4i", 0.4067, 0, 0.5901], ["Se", "4g", 0, 0.2536, 0]], "relaxed_in": "r²SCAN+rVV10", "starting_structure": "a guess, made by putting other elements into another crystal's structure, with its cell estimated from like compounds, by learned potentials and a fit to DFT's volumes"}, "ground_state": {"method": "r²SCAN+rVV10", "program": "dft", "energy_above_hull_meV_per_atom": 3, "magnetic_order": "none"}, "run_times": {"this_property": ["r²SCAN+rVV10 single point with electric field gradients (12 atoms, 72 k-points): 17 s on 16 vCPUs (AMD EPYC)."]}}